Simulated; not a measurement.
{"formula": "GaTi3VSe8", "space_group": "R3m", "property": "magnetocrystalline anisotropy and orbital moments", "method": {"name": "r²SCAN with spin–orbit coupling, in the projected form, by second variation, summed by tetrahedra", "program": "dft", "known_error": "On 20 ferromagnetic metals in our tests, given their measured structures and orders, it had the measured easy direction for 16 and the anisotropy constant within a factor of two for 10, but another order can reverse its sign. r²SCAN has no unique form for spins that can tilt. On 60 random magnets with small cells, in the DFT code but with smearing, older PAW data and coarser k-meshes, the spin–orbit part in its multicollinear form, which we trust less, differed from the projected form's by a median of 21%, and had the other sign for 6. In the projected form, second variation came within 10% of self-consistent runs for 56 of the 58 of those that had both."}, "notes": ["These values belong to the calculated collinear order, which may well not be the real one, and another order would have others.", "The anisotropy is for 0 K, and includes the dipolar energy. We haven't tested the orbital moments against measurements.", "The remaining notes are on the crystal's structure and ground state.", "r²SCAN can give a metal moments that are too large, or that the real one lacks, and can choose the wrong order."], "caution": "The crystal's structure or ground state is in some doubt; see the notes after the results.", "structure": {"cell": {"a": 7.385, "c": 18.069}, "sites": [["Ga", "3a", 0, 0, 0], ["Ti", "9b", 0.1484, 0.8516, 0.4616], ["V", "3a", 0, 0, 0.6036], ["Se", "3a", 0, 0, 0.3698], ["Se", "3a", 0, 0, 0.8649], ["Se", "9b", 0.1517, 0.8483, 0.705], ["Se", "9b", 0.1603, 0.8397, 0.2019]], "relaxed_in": "r²SCAN", "starting_structure": "a guess, made by putting other elements into another crystal's structure, and relaxing or resizing it with learned potentials"}, "values": {"anisotropy_constant_MJ_per_m3": -0.054, "anisotropy_energy_meV_per_magnetic_atom": -0.096, "easy_plane_at_right_angles_to": "c", "direction_is_clear_of_the_k_point_error": true, "spin_magnetisation_T": 0.08, "orbital_moments_μB": {"spins along c": {"Ti": 0.002, "V": -0.012}, "spins along a": {"Ti": -0.003, "V": -0.017}}}, "ground_state": {"method": "r²SCAN", "program": "dft", "energy_above_hull_meV_per_atom": 0, "magnetic_order": "ferromagnetic", "kind_of_order_is_decided_in_this_method": false}, "notes_on_the_results": {"notes": ["Spin–orbit coupling is added to the collinear state by second variation. In r²SCAN the spin moments within atomic spheres are Ti −0.08, V 2.03 μB.", "The spins lie in the plane at right angles to c. Along c they cost 0.096 meV per magnetic atom more, so K = −0.054 MJ/m³, to within about 0.017 from the k-points and how they are summed.", "In meV per magnetic atom, the energy along a less that along c is made of −0.094 from spin–orbit coupling in second variation with smearing, +0.000 from removing the smearing and −0.003 from the dipolar fields between the atoms (without a sample's shape). Half the change in each element's spin–orbit energy is Ga +0.000, Ti +0.033, V −0.067, Se −0.059. That splits what two elements cause together equally between them, and would add up to the first part if second order were exact.", "Orbital moments are means over a site's atoms, projected on orthogonalised (Löwdin) atomic orbitals, in second variation, and positive where parallel to the atom's spin.", "The anisotropy field 2|K|/M would be 1.66 T, but no field, magnetic hardness or energy product is given as a value where μ₀M is under 0.2 T.", "The dipolar part is summed over the spin density of the run without spin–orbit coupling. It leaves out each atom's field on itself, taking an atom to be all the points that lie nearest to it.", "In its projected form, r²SCAN sees the spin density only along the direction that is being tested, so a tilt of the spins away from that direction has no exchange field.", "The finest k-mesh has 1,000 points. The directions' energies are summed on it by tetrahedra, which have no smearing but converge more slowly with the k-mesh. The density, the spin and orbital moments and the elements' shares have a Gaussian smearing of 0.1 eV. The PAW data and the cutoff, of 495 eV, are the defaults of the DFT code.", "The remaining notes are on the crystal's structure and ground state.", "The magnetic order is undecided, since the lowest states are too close to rank with confidence.", "The V ions lie on a symmetry axis and, by a rough count from the net moment, may have their d level partly filled. Uniform strains that split it led to no clearly lower state, but no run started from a Jahn–Teller distortion that alternates from ion to ion. So r²SCAN could have missed a gap that needs such a distortion, or an order of the orbitals or charges.", "The ground state's bands, in r²SCAN, touch or overlap only slightly, and that functional can close a real gap."]}, "run_times": {"this_property": ["r²SCAN single point (13 atoms, 5×5×5 k-mesh, spin-polarised): 55 s on 4 vCPUs (Intel Xeon).", "NumPy and SciPy, dipolar sum over the spin density: 16 s on 4 vCPUs (Intel Xeon).", "r²SCAN single point with force-theorem magnetic anisotropy, continued from the converged state (13 atoms, 5×5×5 k-mesh, 10×10×10 k-mesh for the non-self-consistent bands, spin-polarised): 8.4 min on 4 vCPUs (Intel Xeon).", "Together these used 38 vCPU-minutes."]}}